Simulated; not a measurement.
{"formula": "CaI2·6H2O", "space_group": "P321", "property": "effective masses", "method": {"name": "r²SCAN+rVV10 without spin–orbit coupling or phonons, as the bare bands' conductivity masses, averaged over each edge's carriers at 300 K", "program": "The DFT code and BoltzTraP2 26.3.1", "known_error": "In our tests against HSE06 with spin–orbit coupling, r²SCAN's mean masses were 8% off for the electrons of 12 semiconductors and 13% off for the holes of nine, which were mostly too light."}, "notes": ["A carrier's mass is the harmonic mean over directions.", "The distance to the next band is the least at one k-point, among the states within 0.1 eV of the edge.", "Spin–orbit coupling on its heavy atoms can change the masses markedly.", "Values are capped at 50 mₑ. A heavier mass is only rough, and the interpolation's noise can make it far too light.", "The remaining notes are on the crystal's structure and ground state.", "The gap in r²SCAN+rVV10 is typically 20 to 30% too narrow, by our tests."], "structure": {"cell": {"a": 8.418, "c": 4.054}, "sites": [["Ca", "1a", 0, 0, 0], ["O", "3e", 0.2859, 0, 0], ["O", "3f", 0.8067, 0, 0.5], ["H", "6g", 0.092, 0.4023, 0.0955], ["H", "6g", 0.1043, 0.7874, 0.5293], ["I", "2d", "1/3", "2/3", 0.4522]], "relaxed_in": "r²SCAN+rVV10", "starting_structure": "a guess, made by putting other elements into another crystal's structure, and relaxing or resizing it with learned potentials"}, "values": {"electron_mass_mₑ": 0.39, "electron_masses_by_direction_mₑ": {"in the ab plane": 0.37, "along c": 0.43}, "electron_density_of_states_mass_mₑ": 0.38, "effective_density_of_conduction_states_at_300_K_per_cm3": 5.9e+18, "conduction_bottom_at": "Γ", "distance_to_the_next_conduction_band_eV": 1.69, "hole_mass_mₑ": 1.0, "hole_masses_by_direction_mₑ": {"in the ab plane": "over 50", "along c": 0.34}, "hole_density_of_states_mass_mₑ": 7.9, "effective_density_of_valence_states_at_300_K_per_cm3": 5.6e+20, "valence_top_at": "Γ", "distance_to_the_next_valence_band_eV": 0.0}, "ground_state": {"method": "r²SCAN+rVV10", "program": "dft", "energy_above_hull_meV_per_atom": 0, "magnetic_order": "none"}, "notes_on_the_results": {"notes": ["Holes, whose edge lies at Γ: 300 mₑ in the ab plane and 0.34 along c, with a harmonic mean of 1.01. Their density-of-states mass, with all bands and valleys, is 7.94 mₑ. At the edge's own wavevector, the next band lies 0.03 eV lower. Among the states within 0.1 eV of the edge, that vertical distance falls to zero."]}, "run_times": {"this_property": ["r²SCAN+rVV10 single point with band energies, 6 runs (21 atoms, 45 k-points): from 14 s (bands at 100 k-points) to 34 s (bands at 320 k-points) on 16 vCPUs (Intel Xeon), summing to 2.5 min.", "BoltzTraP2, band interpolation and Boltzmann transport (21 atoms, 3 bands, 606 irreducible k-points): 19 s on 4 vCPUs (AMD EPYC).", "Together these used 41 vCPU-minutes."]}}